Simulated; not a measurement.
{"material": "C2/m SrBi₂O₄(100) on Fm-3m ZrO₂(110)", "family": "junctions of semiconductors and insulators", "design": {"substrate": "ZrO2 Fm-3m", "film": "SrBi2O4", "fit": 1}, "method": "One abrupt interface between two stoichiometric slabs in vacuum, at 0 K, with the film strained to the substrate. Indices are on the axes of each space group's standard setting. Each crystal was relaxed beforehand in r²SCAN+rVV10 in VASP. The learned potential PET-MAD ranked its faces and endings, and with D3 chose the arrangement, and but for magnetic metals and some other magnets set the film's thinning and inner displacements and each slab's far face, which DFT holds as they are. r²SCAN+rVV10 in our DFT code (PAW, 480 eV, dipole correction) relaxed up to 6 Å on each side of the interface, and the same atoms of each slab alone, for up to three pairs of endings. The values are those of the pair with the highest work of separation less the cost of its two cuts, which is the potential's less what the bare slabs gain in DFT. Band edges are those of the unstrained bulk crystals in HSE06, plus any spin–orbit shift from r²SCAN in VASP, lined up by the atoms' potentials in each slab's middle, and followed to the interface along any field there.", "check_against_measurements": {"summary": "The valence offsets were compared with published measurements on 103 pairs, whatever face was measured, and the conduction offsets on 40, many of them derived from measured gaps. They were 0.91 and 0.93 eV off (root mean square). Half of the valence offsets were within 0.38 eV, but 19 missed by over 1 eV, and the worst by 3.9 eV. Sorted afterwards, those with a face that is said to be made neutral by a partly filled plane, or with a warning of a field, did no better than predicting no change, and those with a gap of over 6 eV were about 1.2 eV off. The work and the dipole are unchecked. About a fifth of the library was added after this comparison: most of its magnets, ordered alloys and semimetals, every crystal of over 24 atoms, and those with Pr, Nd or a noble gas.", "properties": {"valence offset": {"bar": "missed, with a mean error in a change of 0.92 eV, against a bar of 0.35 and 1.76 for predicting no change", "least_change_taken_as_resolved": "0.95 eV"}, "conduction offset": {"bar": "missed, with a mean error in a change of 0.70 eV, against a bar of 0.35 and 1.42 for predicting no change", "least_change_taken_as_resolved": "0.95 eV"}}}, "known_limit": "Our DFT code often warns that a k-mesh, which is shifted off Γ, lacks the crystal's symmetry. For 107 bulk crystals with that warning, the HSE06 gaps were within 0.1 eV of VASP's. Its effect on the slabs is untested.", "warnings": ["Nothing tests how far the two crystals would react in time, or whether this interface could be grown. Other faces, endings or oxygen contents can give very different values."], "substrate": {"formula": "ZrO2", "space_group": "Fm-3m", "lattice_lengths_A": [5.081, 5.081, 5.081], "face": "(110)", "cells_in_the_ending": 1, "outer_planes_before_relaxing": "ZrO₂, ZrO₂ at 1.8 Å", "on_the_relaxed_bare_face": "each element's outermost atom lies at a depth of 0.0 Å for O and 0.3 Å for Zr", "hse06_gap_eV": 5.0, "r2scan_rvv10_gap_without_spin_orbit_coupling_eV": 3.89, "spin_orbit_coupling_included": true, "bare_ionisation_energy_eV": 6.54, "bare_electron_affinity_eV": 1.54}, "film": {"formula": "SrBi2O4", "space_group": "C2/m", "lattice_lengths_A": [19.207, 4.337, 6.036], "face": "(100)", "cells_in_the_ending": 1, "outer_planes_before_relaxing": "BiO₂, Bi at 0.4 Å, O at 1.9 Å, O at 2.5 Å", "on_the_relaxed_bare_face": "each element's outermost atom lies at a depth of 0.0 Å for Bi, 0.3 Å for O and 3.0 Å for Sr", "note": "The lattice lengths are the unstrained crystal's, and the bare levels the strained film's.", "hse06_gap_eV": 3.53, "r2scan_rvv10_gap_without_spin_orbit_coupling_eV": 2.99, "spin_orbit_coupling_included": true, "bare_ionisation_energy_eV": 5.4, "bare_electron_affinity_eV": 1.86}, "fit": "2 cells of SrBi₂O₄(100) on 3 of ZrO₂(110), with [001] along [1-1-2], in 54.8 Å² and 155 atoms; the film is strained by +3.1% and +1.4% in the plane and −1.5% along its normal", "values": {"valence_offset_eV": 0.19, "conduction_offset_eV": -1.27, "work_of_separation_J_per_m2": 0.91, "shortest_distance_across_A": 2.21, "interface_dipole_eV": -0.95, "alignment": "straddling (type I), with the lower conduction edge in SrBi₂O₄ and the higher valence edge in SrBi₂O₄"}, "standard_errors": {}, "definitions": {"valence_offset_eV": "The film's valence edge less the substrate's.", "conduction_offset_eV": "The film's conduction edge less the substrate's.", "work_of_separation_J_per_m2": "The energy to part the interface into two relaxed slabs, with the film still strained.", "shortest_distance_across_A": "The shortest distance between an atom of the substrate and one of the film.", "interface_dipole_eV": "How far joining raises the film's levels against the substrate's, from where a common vacuum level puts them."}, "search": ["the learned potential PET-MAD, with D3's dispersion, relaxed 32 placings, and has a work of separation of 0.95 J/m² for this one", "ZrO₂ ends, before relaxing and in one cell of its face, in ZrO₂, ZrO₂ at 1.8 Å", "SrBi₂O₄ ends, before relaxing and in one cell of its face, in BiO₂, Bi at 0.4 Å, O at 1.9 Å, O at 2.5 Å"], "other_endings": [], "bonding": "shortest distance across 2.21 Å (O–Zr, the film's atom first); contacts within 1.17 times their covalent radii and 0.7 Å of both atoms' shortest: O–Zr 3.7 per nm² at 2.21–2.23 Å", "structure": {"cell_A": [[3.593, 5.081, 0.0], [-7.185, 5.081, 0.0], [0.0, 0.0, 50.4]], "symbols": "Zr O O Zr O O Zr O O Zr O O Zr O O Zr O O Zr O O Zr O O Zr O O Zr O O Zr O O Zr O O Zr O O Zr O O Zr O O Zr O O Zr O O Zr O O Zr O O Zr O O Zr O O Zr O O Zr O O Zr O O Zr O O Zr O O Zr O O Zr O O Zr O O Zr O O Zr O O Zr O O Zr O O Bi O O Bi O O Sr Sr O O Bi O O Bi Bi O O Bi O O Sr Sr O O Bi O O Bi Bi O O Bi O O Sr Sr O O Bi O O Bi Bi O O Bi O O Sr Sr O O Bi O O Bi", "substrate_atoms": 99, "positions_from_the_learned_potential_A": [[-3.59, 5.08, 7.2], [-1.8, 6.31, 6.94], [-5.39, 3.86, 6.94], [-1.79, 7.62, 8.59], [-3.59, 8.88, 8.78], [-3.59, 6.35, 8.78], [-3.59, 5.08, 10.64], [-1.8, 6.35, 10.57], [-5.39, 3.82, 10.57], [-1.8, 7.62, 12.36], [-3.59, 8.89, 12.36], [-3.59, 6.35, 12.36], [-3.59, 5.08, 14.16], [-1.8, 6.35, 14.16], [-5.39, 3.81, 14.16], [-1.8, 7.62, 15.95], [-3.59, 8.89, 15.95], [-3.59, 6.35, 15.95], [-3.59, 5.08, 17.75], [-1.8, 6.35, 17.75], [-5.39, 3.81, 17.75], [-1.8, 7.62, 19.54], [-3.59, 8.89, 19.54], [-3.59, 6.35, 19.54], [-3.6, 5.06, 21.25], [-1.8, 6.14, 21.32], [-1.81, 8.68, 21.36], [-1.79, 7.68, 23.29], [-3.59, 9.04, 23.15], [-3.6, 6.51, 23.12], [-3.58, 5.16, 24.67], [-1.83, 6.3, 25.02], [-5.35, 3.83, 24.93], [-3.59, 10.16, 7.2], [-5.39, 6.31, 6.94], [1.8, 3.86, 6.94], [-5.39, 7.62, 8.59], [0.0, 3.8, 8.78], [0.0, 1.27, 8.78], [3.59, 5.08, 10.64], [-5.39, 6.35, 10.57], [1.8, 3.82, 10.57], [1.8, 2.54, 12.36], [0.0, 3.81, 12.36], [-0.0, 1.27, 12.36], [0.0, 0.0, 14.16], [-5.39, 6.35, 14.16], [1.8, 3.81, 14.16], [1.8, 2.54, 15.95], [0.0, 3.81, 15.95], [-0.0, 1.27, 15.95], [0.0, 0.0, 17.75], [-5.39, 6.35, 17.75], [1.8, 3.81, 17.75], [1.8, 2.54, 19.54], [0.0, 3.81, 19.54], [-0.0, 1.27, 19.54], [-3.59, 10.14, 21.3], [-5.39, 6.13, 21.29], [1.78, 3.61, 21.37], [1.79, 2.63, 23.32], [-0.04, 3.96, 23.17], [0.04, 1.44, 23.15], [0.0, 0.1, 24.79], [-5.36, 6.3, 25.02], [1.79, 3.83, 24.95], [0.0, 5.08, 7.2], [1.8, 6.31, 6.94], [-1.8, 3.86, 6.94], [-1.79, 2.54, 8.59], [-3.59, 3.8, 8.78], [0.0, 6.35, 8.78], [-0.0, 5.08, 10.64], [-1.8, 1.27, 10.57], [-1.8, 3.82, 10.57], [-1.8, 2.54, 12.36], [-3.59, 3.81, 12.36], [-0.0, 6.35, 12.36], [-0.0, 5.08, 14.16], [-1.8, 1.27, 14.16], [-1.8, 3.81, 14.16], [-1.8, 2.54, 15.95], [-3.59, 3.81, 15.95], [-0.0, 6.35, 15.95], [-0.0, 5.08, 17.75], [1.8, 6.35, 17.75], [-1.8, 3.81, 17.75], [-1.8, 2.54, 19.54], [-3.59, 3.81, 19.54], [-0.0, 6.35, 19.54], [-0.01, 5.05, 21.3], [1.79, 6.15, 21.37], [-1.78, 3.61, 21.34], [-1.79, 2.6, 23.28], [-3.57, 3.96, 23.08], [-0.03, 6.52, 23.18], [-0.01, 5.16, 24.84], [1.81, 6.31, 24.87], [-1.87, 3.83, 25.02], [-4.53, 5.65, 43.46], [-2.37, 4.88, 43.19], [-3.3, 7.37, 43.14], [-1.13, 6.64, 43.11], [-4.93, 5.07, 41.57], [2.48, 4.13, 41.1], [-2.51, 4.69, 40.42], [-2.45, 8.59, 40.0], [-3.84, 6.62, 39.34], [-3.62, 3.13, 38.83], [-3.85, 6.59, 37.33], [-1.68, 5.86, 37.23], [-2.62, 8.36, 37.2], [3.14, 5.07, 36.93], [-2.3, 4.99, 34.06], [-3.73, 6.78, 33.79], [-1.07, 6.74, 33.76], [-2.49, 8.56, 33.67], [0.87, 1.85, 32.16], [-2.52, 8.48, 31.66], [-3.88, 6.53, 31.0], [-3.83, 2.77, 30.62], [-1.58, 5.85, 29.88], [-5.13, 5.07, 29.53], [2.02, 3.36, 27.59], [-3.03, 7.84, 28.0], [-0.38, 7.67, 27.96], [-5.28, 4.4, 27.61], [-0.93, 3.11, 43.46], [1.22, 2.34, 43.19], [0.29, 4.83, 43.14], [2.46, 4.1, 43.11], [-1.34, 2.53, 41.57], [-1.11, 6.67, 41.1], [1.08, 2.14, 40.42], [1.14, 6.05, 40.0], [-0.25, 4.07, 39.34], [-0.03, 0.59, 38.83], [-0.26, 4.05, 37.33], [1.91, 3.32, 37.23], [0.98, 5.82, 37.2], [-0.46, 7.61, 36.93], [1.3, 2.45, 34.06], [-0.14, 4.24, 33.79], [2.52, 4.2, 33.76], [1.1, 6.02, 33.67], [-2.72, 4.39, 32.16], [1.06, 5.96, 31.67], [-0.29, 3.96, 30.93], [-0.28, 0.29, 30.61], [1.85, 3.72, 29.59], [-1.36, 2.26, 29.37], [-1.75, 5.99, 27.86], [0.36, 5.23, 27.02], [3.29, 5.11, 27.0], [-1.88, 1.99, 27.39]], "relaxed_positions_A": [[-3.59, 5.08, 7.2], [-1.8, 6.31, 6.94], [-5.39, 3.86, 6.94], [-1.79, 7.62, 8.59], [-3.59, 8.88, 8.78], [-3.59, 6.35, 8.78], [-3.59, 5.08, 10.64], [-1.8, 6.35, 10.57], [-5.39, 3.82, 10.57], [-1.8, 7.62, 12.36], [-3.59, 8.89, 12.36], [-3.59, 6.35, 12.36], [-3.59, 5.08, 14.16], [-1.8, 6.35, 14.16], [-5.39, 3.81, 14.16], [-1.8, 7.62, 15.95], [-3.59, 8.89, 15.95], [-3.59, 6.35, 15.95], [-3.59, 5.08, 17.75], [-1.8, 6.35, 17.75], [-5.39, 3.81, 17.75], [-1.8, 7.62, 19.54], [-3.59, 8.89, 19.54], [-3.59, 6.35, 19.54], [-3.59, 5.06, 21.26], [-1.8, 6.14, 21.32], [-1.8, 8.68, 21.37], [-1.79, 7.68, 23.29], [-3.6, 9.04, 23.15], [-3.6, 6.51, 23.13], [-3.58, 5.17, 24.69], [-1.83, 6.31, 25.02], [-5.35, 3.84, 24.93], [-3.59, 10.16, 7.2], [-5.39, 6.31, 6.94], [1.8, 3.86, 6.94], [-5.39, 7.62, 8.59], [0.0, 3.8, 8.78], [0.0, 1.27, 8.78], [3.59, 5.08, 10.64], [-5.39, 6.35, 10.57], [1.8, 3.82, 10.57], [1.8, 2.54, 12.36], [0.0, 3.81, 12.36], [0.0, 1.27, 12.36], [0.0, 0.0, 14.16], [-5.39, 6.35, 14.16], [1.8, 3.81, 14.16], [1.8, 2.54, 15.95], [0.0, 3.81, 15.95], [0.0, 1.27, 15.95], [0.0, 0.0, 17.75], [-5.39, 6.35, 17.75], [1.8, 3.81, 17.75], [1.8, 2.54, 19.54], [0.0, 3.81, 19.54], [0.0, 1.27, 19.54], [-3.59, 10.14, 21.3], [-5.38, 6.13, 21.29], [1.78, 3.6, 21.38], [1.79, 2.63, 23.32], [-0.04, 3.96, 23.18], [0.04, 1.44, 23.15], [0.0, 0.1, 24.79], [-5.36, 6.31, 25.04], [1.79, 3.84, 24.96], [0.0, 5.08, 7.2], [1.8, 6.31, 6.94], [-1.8, 3.86, 6.94], [-1.79, 2.54, 8.59], [-3.59, 3.8, 8.78], [0.0, 6.35, 8.78], [-0.0, 5.08, 10.64], [-1.8, 1.27, 10.57], [-1.8, 3.82, 10.57], [-1.8, 2.54, 12.36], [-3.59, 3.81, 12.36], [0.0, 6.35, 12.36], [0.0, 5.08, 14.16], [-1.8, 1.27, 14.16], [-1.8, 3.81, 14.16], [-1.8, 2.54, 15.95], [-3.59, 3.81, 15.95], [0.0, 6.35, 15.95], [0.0, 5.08, 17.75], [1.8, 6.35, 17.75], [-1.8, 3.81, 17.75], [-1.8, 2.54, 19.54], [-3.59, 3.81, 19.54], [0.0, 6.35, 19.54], [-0.0, 5.05, 21.3], [1.79, 6.15, 21.37], [-1.78, 3.6, 21.35], [-1.79, 2.61, 23.28], [-3.56, 3.95, 23.1], [-0.03, 6.52, 23.18], [-0.0, 5.17, 24.84], [1.81, 6.32, 24.88], [-1.87, 3.83, 25.04], [-4.52, 5.65, 43.45], [-2.36, 4.88, 43.18], [-3.3, 7.37, 43.13], [-1.12, 6.64, 43.1], [-4.93, 5.07, 41.56], [2.49, 4.13, 41.09], [-2.51, 4.69, 40.42], [-2.44, 8.59, 40.0], [-3.83, 6.62, 39.33], [-3.62, 3.13, 38.82], [-3.85, 6.59, 37.32], [-1.67, 5.87, 37.22], [-2.61, 8.36, 37.19], [3.14, 5.07, 36.92], [-2.29, 5.0, 34.06], [-3.72, 6.78, 33.79], [-1.06, 6.74, 33.76], [-2.48, 8.56, 33.66], [0.88, 1.85, 32.16], [-2.51, 8.49, 31.66], [-3.88, 6.54, 31.0], [-3.82, 2.77, 30.61], [-1.58, 5.85, 29.89], [-5.12, 5.07, 29.52], [2.02, 3.36, 27.58], [-3.02, 7.84, 28.0], [-0.37, 7.68, 27.96], [-5.28, 4.41, 27.6], [-0.93, 3.11, 43.45], [1.23, 2.34, 43.18], [0.3, 4.83, 43.13], [2.47, 4.1, 43.1], [-1.33, 2.53, 41.56], [-1.1, 6.67, 41.09], [1.09, 2.15, 40.42], [1.15, 6.05, 40.0], [-0.24, 4.08, 39.33], [-0.02, 0.59, 38.82], [-0.26, 4.05, 37.32], [1.92, 3.33, 37.22], [0.98, 5.82, 37.19], [-0.45, 7.61, 36.92], [1.3, 2.46, 34.06], [-0.13, 4.24, 33.79], [2.53, 4.2, 33.76], [1.11, 6.02, 33.66], [-2.71, 4.39, 32.16], [1.07, 5.97, 31.67], [-0.28, 3.96, 30.93], [-0.27, 0.29, 30.59], [1.85, 3.71, 29.59], [-1.37, 2.26, 29.37], [-1.73, 5.99, 27.87], [0.37, 5.25, 27.02], [3.31, 5.11, 27.0], [-1.88, 2.02, 27.37]], "largest_force_eV_per_A": 0.013}, "run_times": ["structure search with the learned potential PET-MAD and D3 (155 atoms): 481 s on 16 vCPUs (AMD EPYC).", "r²SCAN+rVV10 potentials and edges of a bulk crystal in our DFT code, 2 runs (3 to 14 atoms): 3 to 9 s each on 16 vCPUs (AMD EPYC).", "HSE06 band edges of a bulk crystal in our DFT code, 2 runs (3 to 14 atoms): 7 to 13 s each on 16 vCPUs (AMD EPYC, Intel Xeon).", "r²SCAN+rVV10 relaxation of a slab in our DFT code, 3 runs (56 to 155 atoms): 45 to 365 s each on 16 vCPUs (AMD EPYC).", "r²SCAN+rVV10 single point of a slab in our DFT code, 3 runs (56 to 155 atoms): 48 to 264 s each on 16 vCPUs (AMD EPYC, Intel Xeon)."]}